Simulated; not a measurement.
{"material": "Ni5Ga3", "structure_type": "space group Cmmm", "space_group": "Cmmm (65)", "method": "Plane-wave PAW DFT, on a perfect, fully ordered crystal. r²SCAN, PBEsol and RPBE each relaxed it at 0 K within its space group, and searched its primitive cell for a lower electronic or magnetic state. Each keeps its own lattice. The main method is r²SCAN, whose lattice and moments any further method takes, with no such search. Spin–orbit coupling is left out unless it's named. The values are thermal means at 295 K over the interpolated bands' Fermi surface, of both spins. ρλ is the resistivity times the mean free path if every state has the same path, and at equal specularity and reflection a lower one usually means that walls and grain boundaries cost less. Its mean is that of the mean conductivity. The ballistic conductance is per area of the named plane. Sheets are counted in the double-zone scheme where the space group sticks bands together. A separate HSE06 run did search for a lower state, and the doubts give its result. These values have no lab check of their own.", "conventional_cell_by_method": {"r²SCAN": {"a_A": 6.6791, "b_A": 7.4411, "c_A": 3.6999}, "PBEsol": {"a_A": 6.6695, "b_A": 7.4281, "c_A": 3.6923}, "RPBE": {"a_A": 6.8328, "b_A": 7.624, "c_A": 3.7855}}, "primitive_cell_in_r²SCAN": {"vectors_A": [[3.3396, -3.7205, 0.0], [3.3396, 3.7205, 0.0], [0.0, 0.0, 3.6999]], "fractional_sites": [["Ni", 0.0, 0.0, 0.0], ["Ni", 0.0, 0.5, 0.0], ["Ni", 0.5, 0.0, 0.0], ["Ni", 0.2749, 0.2749, 0.5], ["Ni", 0.7251, 0.7251, 0.5], ["Ga", 0.5, 0.5, 0.0], ["Ga", 0.781, 0.219, 0.5], ["Ga", 0.219, 0.781, 0.5]]}, "doubts": ["Some of these results are doubtful; see the notes after them."], "by_method": {"r²SCAN": {"rho_lambda_1e-16_ohm_m2": {"along a": 11.1, "along b": 16.5, "along c": 12.5, "mean": 13.0}, "ballistic_conductance_1e15_S_m2": {"(001)": 0.59, "(100)": 0.645, "(010)": 0.484, "(110)": 0.57, "(101)": 0.594, "(011)": 0.58, "(111)": 0.582, "mean over all planes": 0.577}, "area_of_both_spins_per_A2": 23.5, "mean_speed_1e5_m_s": 4.4, "states_per_eV_and_atom": 0.47}, "PBEsol": {"rho_lambda_1e-16_ohm_m2": {"along a": 11.2, "along b": 15.9, "along c": 12.4, "mean": 12.9}, "ballistic_conductance_1e15_S_m2": {"(001)": 0.594, "(100)": 0.645, "(010)": 0.499, "(110)": 0.576, "(101)": 0.598, "(011)": 0.586, "(111)": 0.587, "mean over all planes": 0.583}, "area_of_both_spins_per_A2": 23.8, "mean_speed_1e5_m_s": 4.28, "states_per_eV_and_atom": 0.491}, "RPBE": {"rho_lambda_1e-16_ohm_m2": {"along a": 11.7, "along b": 16.2, "along c": 13.0, "mean": 13.4}, "ballistic_conductance_1e15_S_m2": {"(001)": 0.566, "(100)": 0.618, "(010)": 0.481, "(110)": 0.556, "(101)": 0.572, "(011)": 0.561, "(111)": 0.563, "mean over all planes": 0.56}, "area_of_both_spins_per_A2": 22.8, "mean_speed_1e5_m_s": 4.01, "states_per_eV_and_atom": 0.55}, "r²SCAN with spin–orbit coupling": {"rho_lambda_1e-16_ohm_m2": {"along a": 11.1, "along b": 16.5, "along c": 12.6, "mean": 13.0}, "ballistic_conductance_1e15_S_m2": {"(001)": 0.587, "(100)": 0.644, "(010)": 0.483, "(110)": 0.568, "(101)": 0.591, "(011)": 0.578, "(111)": 0.58, "mean over all planes": 0.575}, "area_of_both_spins_per_A2": 23.4, "mean_speed_1e5_m_s": 4.37, "states_per_eV_and_atom": 0.472}, "LAK": {"rho_lambda_1e-16_ohm_m2": {"along a": 11.0, "along b": 17.5, "along c": 12.6, "mean": 13.2}, "ballistic_conductance_1e15_S_m2": {"(001)": 0.582, "(100)": 0.643, "(010)": 0.466, "(110)": 0.561, "(101)": 0.587, "(011)": 0.57, "(111)": 0.574, "mean over all planes": 0.568}, "area_of_both_spins_per_A2": 23.1, "mean_speed_1e5_m_s": 4.34, "states_per_eV_and_atom": 0.466}, "TASK": {"rho_lambda_1e-16_ohm_m2": {"along a": 11.1, "along b": 16.0, "along c": 12.5, "mean": 12.9}, "ballistic_conductance_1e15_S_m2": {"(001)": 0.592, "(100)": 0.649, "(010)": 0.494, "(110)": 0.577, "(101)": 0.597, "(011)": 0.584, "(111)": 0.586, "mean over all planes": 0.583}, "area_of_both_spins_per_A2": 23.7, "mean_speed_1e5_m_s": 4.63, "states_per_eV_and_atom": 0.452}, "HSE06": {"rho_lambda_1e-16_ohm_m2": {"along a": 10.5, "along b": 16.2, "along c": 13.5, "mean": 13.0}, "ballistic_conductance_1e15_S_m2": {"(001)": 0.552, "(100)": 0.667, "(010)": 0.485, "(110)": 0.586, "(101)": 0.578, "(011)": 0.558, "(111)": 0.57, "mean over all planes": 0.577}, "area_of_both_spins_per_A2": 23.5, "mean_speed_1e5_m_s": 6.07, "states_per_eV_and_atom": 0.319}}, "mean_rho_lambda": {"range_across_methods_as_percent_of_their_mean": 4.1, "over_copper's_in_the_same_functional": {"r²SCAN": 1.98, "PBEsol": 1.97, "RPBE": 1.94, "r²SCAN with spin–orbit coupling": 1.98, "LAK": 2.0, "TASK": 1.96, "HSE06": 1.98}}, "sheets_in_r²SCAN_at_0_K_with_at_least_1_percent_of_the_area": [{"copies": 1, "form": "open", "percent_of_the_area": 74.0, "mean_speed_1e5_m_s": 4.39}, {"copies": 1, "form": "open", "percent_of_the_area": 24.0, "mean_speed_1e5_m_s": 4.42}, {"copies": 2, "form": "closed, around electrons", "percent_of_the_area": 1.1, "mean_speed_1e5_m_s": 2.46}], "percent_of_the_projected_states_within_0.1_eV_of_the_Fermi_level_in_r²SCAN": {"Ni s": 3, "Ni p": 1, "Ni d": 74, "Ga s": 2, "Ga p": 19}, "notes_on_the_results": {"doubts": ["In HSE06 the program warned of a possible lower state, with a gap or unpaired spins, though true metals can get that warning too. A search of the primitive cell found one 9.7 meV an atom lower, with moments of up to 0.68 µB. All other HSE06 values here are of the higher state. In HSE06 the lower one's mean ρλ is 10.8e-16 Ω m², or 0.833 times the higher one's. Hybrids tend to overstate metals' magnetism, and no finer mesh was tried, so the real crystal may have no such state."]}, "run_times": ["r²SCAN relaxation of the crystal, with a search for lower electronic states, in the DFT code (8 atoms): 156 s on 32 vCPUs (AMD EPYC 9755).", "PBEsol relaxation of the crystal, with a search for lower electronic states, in the DFT code (8 atoms): 87 s on 32 vCPUs (Intel Xeon).", "RPBE relaxation of the crystal, with a search for lower electronic states, in the DFT code (8 atoms): 96 s on 32 vCPUs (Intel Xeon).", "r²SCAN Fermi surface, in the DFT code (8 atoms): 46 s on 16 vCPUs (Intel Xeon 6975P-C).", "PBEsol Fermi surface, in the DFT code (8 atoms): 18 s on 16 vCPUs (Intel Xeon 6975P-C).", "RPBE Fermi surface, in the DFT code (8 atoms): 14 s on 16 vCPUs (AMD EPYC).", "r²SCAN with spin–orbit coupling Fermi surface, in the DFT code (8 atoms): 43 s on 16 vCPUs (AMD EPYC 9R45).", "LAK Fermi surface, in the DFT code (8 atoms): 19 s on 16 vCPUs (AMD EPYC).", "TASK Fermi surface, in the DFT code (8 atoms): 20 s on 16 vCPUs (AMD EPYC).", "HSE06 Fermi surface, in the DFT code (8 atoms): 54 s on 16 vCPUs (AMD EPYC 9R45).", "HSE06 Fermi surface after a search for lower electronic states, in the DFT code (8 atoms): 1,824 s on 16 vCPUs (Intel Xeon Platinum 8259CL)."]}